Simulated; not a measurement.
{"formula": "La2ZnGa3", "space_group": "Fmmm", "property": "Bader charges", "method": {"name": "r²SCAN, with Bader's analysis of the density", "program": "our DFT code", "known_error": "In our tests on over 100 crystals, our DFT code's and VASP's mean charges of an element differed by 0.01 e in the median, and by about 0.3 e at most, in perchlorates, where our DFT code's match a calculation with all the electrons."}, "notes": ["A Bader charge is not an oxidation state: in a salt it's usually smaller, and in an alloy it also counts how the atoms share the space.", "Our own script averages the atoms' charges, and gives any maximum of the density on a bond between two like atoms of a non-metal or metalloid to those atoms.", "Electrons between the atoms, as in an electride, count as an atom's unless the density has a maximum there."], "caution": "The crystal's structure or ground state is in some doubt; see the notes after the results.", "values": {"mean_charges_e": {"La": 1.48, "Zn": -0.53, "Ga": -0.81}, "mean_basin_volumes_Å3": {"La": 24.4, "Zn": 21.4, "Ga": 24.5}}, "structure": {"cell": {"a": 8.858, "b": 8.661, "c": 14.965}, "sites": [["La", "8f", 0.25, 0.25, 0.25], ["La", "8g", 0.2487, 0, 0], ["Zn", "8i", 0, 0, 0.3332], ["Ga", "8i", 0, 0, 0.1669], ["Ga", "16m", 0, 0.2494, 0.4165]], "relaxed_in": "r²SCAN", "starting_structure": "a guess, made by putting other elements into a known structure and scaling its cell"}, "ground_state": {"method": "r²SCAN", "program": "our DFT code", "energy_above_hull_meV_per_atom": 17, "magnetic_order": "ferromagnetic"}, "notes_on_the_results": {"notes": ["The remaining notes are on the crystal's structure and ground state.", "The crystal's relaxation moved far from the starting structure.", "DFT often gives a metal weak moments that the real one lacks, so this one's may not be real."]}, "run_times": {"this_property": ["Our DFT code, r²SCAN single point with Bader charges (12 atoms, 360 k-points, spin-polarised): 74 s on 16 vCPUs (Intel Xeon)."]}}